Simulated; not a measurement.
{"material": "P4/mmm Ba₂Nb₅O₉(001) on P-3m1 CaZn₂P₂(0001)", "family": "metals on semiconductors and insulators", "design": {"substrate": "CaZn2P2", "film": "Ba2Nb5O9", "fit": 1}, "method": "One abrupt interface between two stoichiometric slabs in vacuum, at 0 K, with the film strained to the substrate. Indices are on the axes of each space group's standard setting. Each crystal was relaxed beforehand in r²SCAN+rVV10 in VASP. The learned potential PET-MAD ranked its faces and endings, and with D3 chose the arrangement, and but for magnetic metals and some other magnets set the film's thinning and inner displacements and each slab's far face, which DFT holds as they are. r²SCAN+rVV10 in our DFT code (PAW, 480 eV, dipole correction) relaxed up to 6 Å on each side of the interface, and the same atoms of each slab alone, for up to three pairs of endings. The values are those of the pair with the highest work of separation less the cost of its two cuts, which is the potential's less what the bare slabs gain in DFT. Band edges are those of the unstrained bulk crystals in HSE06, plus any spin–orbit shift from r²SCAN in VASP, lined up by the atoms' potentials in each slab's middle, and followed to the interface along any field there.", "check_against_measurements": {"summary": "The barriers were compared with published measurements on 249 pairs, whatever face was measured and with a pair's two barriers related by its measured gap, and were 0.45 eV off for electrons and 0.53 for holes (root mean square), with the largest misses on wide gaps. Their differences between two substrates under one metal beat predicting none, though for electrons only narrowly without the gaps of over 5 eV, but those between two metals on one substrate didn't: they were 0.44 eV off against 0.38, though 70% of those measured at 0.2 eV or more had the right sign. The works were compared with those of 62 pairs, mostly from liquid drops on ceramics or glass and then raised by 28% (the median by which the solid metals' calculated surface energies exceed their liquids' measured surface tensions), and were 0.76 J/m² too high on average, most of all on nitrides, SiC and diamond, and their differences were worse than predicting none (1.04 against 0.54 J/m²). The dipole is unchecked. Where two metals' barriers were calculated to differ by 0.65 eV or more, the measured difference was typically a third of that, so a ranking of metals is the calculation's, and may not hold in real contacts. The 25 electron barriers that were calculated at 0.6 eV or less, with 1.5 eV or more for holes, were 0.5 eV too low on average. About a fifth of the library was added after this comparison: most of its magnets, ordered alloys and semimetals, every crystal of over 24 atoms, and those with Pr, Nd or a noble gas. Eleven electron barriers with those metals, seven of them Cr's, were then 0.77 eV off, or 0.43 without Cr on BN, which was 2.2 eV too low. Three more were stopped unfinished.", "properties": {"electron barrier": {"bar": "missed, with an error in a change of substrate of 0.63 eV, against a bar of 0.40 and 1.31 for predicting no change", "least_change_taken_as_resolved": "0.65 eV"}, "hole barrier": {"bar": "missed, with an error in a change of substrate of 0.80 eV, against a bar of 0.40 and 1.71 for predicting no change", "least_change_taken_as_resolved": "0.8 eV"}}, "failed": {"a barrier's change between two metals on one substrate": "an error of 0.44 eV, against a bar of 0.40 and 0.38 for predicting no change", "work of separation": "an error in a change of 1.04 J/m², against a bar of 0.45 and 0.54 for predicting no change"}}, "known_limit": "Against measurements of liquid metals on crystals with a gap, this method's works of separation did worse than predicting no change. They are those of ideal, clean faces, and can be many times the measured ones, above all on diamond, SiC and nitrides.", "warnings": ["Nothing tests how far the two crystals would react in time, or whether this interface could be grown. Other faces, endings or oxygen contents can give very different values."], "substrate": {"formula": "CaZn2P2", "space_group": "P-3m1", "lattice_lengths_A": [4.004, 4.004, 6.79], "face": "(0001)", "cells_in_the_ending": 1, "outer_planes_before_relaxing": "Zn, P at 0.7 Å, Ca at 2.5 Å", "on_the_relaxed_bare_face": "each element's outermost atom lies at a depth of 0.0 Å for Zn, 0.4 Å for P and 2.3 Å for Ca", "hse06_gap_eV": 1.5, "r2scan_rvv10_gap_without_spin_orbit_coupling_eV": 1.08, "spin_orbit_coupling_included": true, "bare_ionisation_energy_eV": 4.84, "bare_electron_affinity_eV": 3.34}, "film": {"formula": "Ba2Nb5O9", "space_group": "P4/mmm", "lattice_lengths_A": [4.168, 4.168, 12.203], "face": "(001)", "cells_in_the_ending": 1, "outer_planes_before_relaxing": "NbO₂, Nb₂O at 2.1 Å", "on_the_relaxed_bare_face": "each element's outermost atom lies at a depth of 0.0 Å for O, 0.1 Å for Nb and 6.2 Å for Ba", "note": "The lattice lengths are the unstrained crystal's, and the bare levels the strained film's.", "bare_work_function_eV": 2.86}, "fit": "5 cells of Ba₂Nb₅O₉(001) on 6 of CaZn₂P₂(0001), with [100] along [11-20], in 83.3 Å² and 200 atoms; the film is strained by −0.2% and −3.9% in the plane and +1.6% along its normal", "values": {"electron_barrier_eV": 0.36, "hole_barrier_eV": 1.14, "work_of_separation_J_per_m2": 0.82, "shortest_distance_across_A": 2.19, "interface_dipole_eV": -0.84}, "standard_errors": {}, "definitions": {"electron_barrier_eV": "The substrate's conduction edge less the Fermi level.", "hole_barrier_eV": "The Fermi level less the substrate's valence edge.", "work_of_separation_J_per_m2": "The energy to part the interface into two relaxed slabs, with the film still strained.", "shortest_distance_across_A": "The shortest distance between an atom of the substrate and one of the film.", "interface_dipole_eV": "How far joining raises the film's levels against the substrate's, from where a common vacuum level puts them."}, "search": ["the learned potential PET-MAD, with D3's dispersion, relaxed 32 placings of 2 pairs of endings, and has a work of separation of 0.95 J/m² for this one", "CaZn₂P₂ ends, before relaxing and in one cell of its face, in Zn, P at 0.7 Å, Ca at 2.5 Å", "Ba₂Nb₅O₉ ends, before relaxing and in one cell of its face, in NbO₂, Nb₂O at 2.1 Å"], "other_endings": ["in the same DFT with Ba₂Nb₅O₉ ending in BaO, NbO₂ at 2.1 Å, which ranks 0.07 J/m² behind: electron barrier 0.15 eV, hole barrier 1.34 eV, dipole −1.31 eV and work of separation 0.76 J/m², with a bare work function of 2.18 eV for Ba₂Nb₅O₉ and O–Zn nearest across (its joined cell's furthest atom, of Zn, moved 0.64 Å; less sure, for charge in r²SCAN's own bands)"], "bonding": "shortest distance across 2.19 Å (O–Zn, the film's atom first); contacts within 1.17 times their covalent radii and 0.7 Å of both atoms' shortest: O–Zn 1.2 per nm² at 2.19 Å, Nb–Zn 2.4 per nm² at 2.81–2.82 Å, Nb–P 3.6 per nm² at 2.82–3.15 Å", "structure": {"cell_A": [[4.004, 0.0, 0.0], [0.0, 20.804, 0.0], [0.0, 0.0, 51.2]], "symbols": "Zn P Ca P Zn Zn P Ca P Zn Zn P Ca P Zn Zn P Ca P Zn Zn P Ca P Zn Zn P Ca P Zn Zn P Ca P Zn Zn P Ca P Zn Zn P Ca P Zn Zn P Ca P Zn Zn P Ca P Zn Zn P Ca P Zn Zn P Ca P Zn Zn P Ca P Zn Zn P Ca P Zn Zn P Ca P Zn Zn P Ca P Zn Zn P Ca P Zn Zn P Ca P Zn Zn P Ca P Zn Zn P Ca P Zn Zn P Ca P Zn Zn P Ca P Zn Zn P Ca P Zn Ba O Nb O O O Ba O O Nb Nb Nb O Nb O O Ba O Nb O O O Ba O O Nb Nb Nb O Nb O O Ba O Nb O O O Ba O O Nb Nb Nb O Nb O O Ba O Nb O O O Ba O O Nb Nb Nb O Nb O O Ba O Nb O O O Ba O O Nb Nb Nb O Nb O O", "substrate_atoms": 120, "positions_from_the_learned_potential_A": [[2.0, 1.16, 6.72], [4.0, 2.31, 7.07], [4.0, 20.8, 8.98], [2.0, 1.16, 10.76], [0.0, 2.31, 11.45], [2.0, 1.16, 13.26], [0.0, 2.31, 13.96], [0.0, 0.0, 15.75], [2.0, 1.16, 17.54], [0.0, 2.31, 18.24], [2.0, 1.16, 20.05], [0.0, 2.31, 20.75], [0.0, 0.0, 22.54], [2.0, 1.16, 24.33], [0.0, 2.31, 25.03], [2.0, 1.16, 26.84], [4.0, 2.31, 27.56], [4.0, 20.8, 29.34], [2.0, 1.13, 31.19], [4.0, 2.28, 31.84], [4.0, 4.62, 6.72], [2.0, 5.78, 7.07], [2.0, 3.47, 8.98], [4.0, 4.62, 10.76], [2.0, 5.78, 11.45], [4.0, 4.62, 13.26], [2.0, 5.78, 13.96], [2.0, 3.47, 15.75], [4.0, 4.62, 17.54], [2.0, 5.78, 18.24], [4.0, 4.62, 20.05], [2.0, 5.78, 20.75], [2.0, 3.47, 22.54], [4.0, 4.62, 24.33], [2.0, 5.78, 25.03], [4.0, 4.62, 26.84], [2.0, 5.76, 27.56], [2.0, 3.43, 29.37], [4.0, 4.63, 31.34], [2.0, 5.87, 31.64], [2.0, 8.09, 6.72], [4.0, 9.25, 7.07], [4.0, 6.93, 8.98], [2.0, 8.09, 10.76], [0.0, 9.25, 11.45], [2.0, 8.09, 13.26], [0.0, 9.25, 13.96], [0.0, 6.93, 15.75], [2.0, 8.09, 17.54], [0.0, 9.25, 18.24], [2.0, 8.09, 20.05], [0.0, 9.25, 20.75], [0.0, 6.93, 22.54], [2.0, 8.09, 24.33], [0.0, 9.25, 25.03], [2.0, 8.09, 26.84], [4.0, 9.25, 27.54], [4.0, 6.95, 29.28], [1.99, 8.14, 31.1], [3.99, 9.32, 31.48], [4.0, 11.56, 6.72], [2.0, 12.71, 7.07], [2.0, 10.4, 8.98], [4.0, 11.56, 10.76], [2.0, 12.71, 11.45], [4.0, 11.56, 13.26], [2.0, 12.71, 13.96], [2.0, 10.4, 15.75], [4.0, 11.56, 17.54], [2.0, 12.71, 18.24], [4.0, 11.56, 20.05], [2.0, 12.71, 20.75], [2.0, 10.4, 22.54], [4.0, 11.56, 24.33], [2.0, 12.71, 25.03], [4.0, 11.56, 26.84], [2.0, 12.71, 27.51], [2.0, 10.45, 29.29], [0.0, 11.64, 31.21], [2.01, 12.77, 31.67], [2.0, 15.03, 6.72], [4.0, 16.18, 7.07], [4.0, 13.87, 8.98], [2.0, 15.02, 10.76], [0.0, 16.18, 11.45], [2.0, 15.03, 13.26], [0.0, 16.18, 13.96], [0.0, 13.87, 15.75], [2.0, 15.03, 17.54], [0.0, 16.18, 18.24], [2.0, 15.03, 20.05], [0.0, 16.18, 20.75], [0.0, 13.87, 22.54], [2.0, 15.03, 24.33], [0.0, 16.18, 25.03], [2.0, 15.03, 26.84], [4.0, 16.18, 27.52], [4.0, 13.85, 29.23], [2.0, 14.98, 30.98], [4.0, 15.98, 31.55], [4.0, 18.49, 6.72], [2.0, 19.65, 7.07], [2.0, 17.34, 8.98], [4.0, 18.49, 10.76], [2.0, 19.65, 11.45], [4.0, 18.49, 13.26], [2.0, 19.65, 13.96], [2.0, 17.34, 15.75], [4.0, 18.49, 17.54], [2.0, 19.65, 18.24], [4.0, 18.49, 20.05], [2.0, 19.65, 20.75], [2.0, 17.34, 22.54], [4.0, 18.49, 24.33], [2.0, 19.65, 25.03], [4.0, 18.49, 26.84], [2.0, 19.65, 27.57], [2.0, 17.31, 29.29], [0.0, 18.36, 31.31], [2.0, 19.58, 31.61], [2.03, 19.14, 44.4], [0.02, 17.06, 44.48], [0.02, 17.06, 42.48], [2.02, 17.06, 42.49], [0.02, 19.14, 42.5], [0.02, 17.06, 40.48], [2.02, 19.14, 40.34], [2.02, 17.03, 38.41], [0.02, 19.14, 38.46], [0.02, 17.04, 38.3], [2.02, 17.06, 36.22], [0.02, 19.12, 36.31], [2.02, 19.14, 36.4], [0.02, 17.16, 34.17], [2.02, 17.12, 34.14], [0.02, 19.18, 34.28], [2.03, 14.98, 44.4], [0.02, 12.9, 44.48], [0.02, 12.9, 42.48], [2.02, 12.9, 42.49], [0.02, 14.98, 42.5], [0.02, 12.9, 40.48], [2.02, 14.98, 40.34], [2.02, 12.92, 38.37], [0.02, 14.98, 38.36], [0.02, 12.92, 38.29], [2.02, 12.9, 36.2], [0.02, 14.97, 36.13], [2.02, 14.98, 36.29], [0.02, 12.83, 34.14], [2.02, 12.85, 34.04], [0.02, 14.98, 34.1], [2.03, 10.82, 44.4], [0.02, 8.74, 44.48], [0.02, 8.74, 42.48], [2.02, 8.74, 42.49], [0.02, 10.82, 42.5], [0.02, 8.74, 40.48], [2.02, 10.82, 40.34], [2.02, 8.74, 38.46], [0.02, 10.83, 38.44], [0.02, 8.74, 38.33], [2.03, 8.74, 36.29], [0.02, 10.84, 36.27], [2.02, 10.83, 36.39], [0.03, 8.72, 34.26], [2.03, 8.75, 34.25], [0.02, 10.78, 34.24], [2.03, 6.66, 44.4], [0.02, 4.57, 44.48], [0.02, 4.58, 42.48], [2.02, 4.58, 42.49], [0.02, 6.66, 42.5], [0.02, 4.58, 40.48], [2.02, 6.66, 40.34], [2.02, 4.57, 38.39], [0.02, 6.66, 38.42], [0.02, 4.58, 38.29], [2.02, 4.59, 36.22], [0.02, 6.66, 36.26], [2.02, 6.66, 36.38], [0.02, 4.61, 34.14], [2.02, 4.61, 34.12], [0.02, 6.67, 34.18], [2.03, 2.5, 44.4], [0.02, 0.41, 44.48], [0.02, 0.42, 42.48], [2.02, 0.42, 42.49], [0.02, 2.5, 42.5], [0.02, 0.42, 40.48], [2.02, 2.5, 40.34], [2.02, 0.43, 38.44], [0.02, 2.51, 38.37], [0.02, 0.43, 38.32], [2.02, 0.42, 36.28], [0.02, 2.49, 36.2], [2.02, 2.5, 36.32], [0.02, 0.41, 34.28], [2.02, 0.35, 34.23], [0.01, 2.49, 34.07]], "relaxed_positions_A": [[2.0, 1.16, 6.72], [4.0, 2.31, 7.07], [4.0, 20.8, 8.98], [2.0, 1.16, 10.76], [0.0, 2.31, 11.45], [2.0, 1.16, 13.26], [0.0, 2.31, 13.96], [0.0, 0.0, 15.75], [2.0, 1.16, 17.54], [0.0, 2.31, 18.24], [2.0, 1.16, 20.05], [0.0, 2.31, 20.75], [0.0, 0.0, 22.54], [2.0, 1.16, 24.33], [0.0, 2.31, 25.03], [2.0, 1.16, 26.84], [4.0, 2.31, 27.57], [4.0, 20.8, 29.37], [2.0, 1.13, 31.21], [4.0, 2.3, 31.87], [4.0, 4.62, 6.72], [2.0, 5.78, 7.07], [2.0, 3.47, 8.98], [4.0, 4.62, 10.76], [2.0, 5.78, 11.45], [4.0, 4.62, 13.26], [2.0, 5.78, 13.96], [2.0, 3.47, 15.75], [4.0, 4.62, 17.54], [2.0, 5.78, 18.24], [4.0, 4.62, 20.05], [2.0, 5.78, 20.75], [2.0, 3.47, 22.54], [4.0, 4.62, 24.33], [2.0, 5.78, 25.03], [4.0, 4.62, 26.84], [2.0, 5.77, 27.56], [2.0, 3.43, 29.4], [4.0, 4.64, 31.32], [2.0, 5.85, 31.73], [2.0, 8.09, 6.72], [4.0, 9.25, 7.07], [4.0, 6.93, 8.98], [2.0, 8.09, 10.76], [0.0, 9.25, 11.45], [2.0, 8.09, 13.26], [0.0, 9.25, 13.96], [0.0, 6.93, 15.75], [2.0, 8.09, 17.54], [0.0, 9.25, 18.24], [2.0, 8.09, 20.05], [0.0, 9.25, 20.75], [0.0, 6.93, 22.54], [2.0, 8.09, 24.33], [0.0, 9.25, 25.03], [2.0, 8.09, 26.84], [4.0, 9.25, 27.55], [4.0, 6.93, 29.31], [1.99, 8.13, 31.15], [3.99, 9.32, 31.49], [4.0, 11.56, 6.72], [2.0, 12.71, 7.07], [2.0, 10.4, 8.98], [4.0, 11.56, 10.76], [2.0, 12.71, 11.45], [4.0, 11.56, 13.26], [2.0, 12.71, 13.96], [2.0, 10.4, 15.75], [4.0, 11.56, 17.54], [2.0, 12.71, 18.24], [4.0, 11.56, 20.05], [2.0, 12.71, 20.75], [2.0, 10.4, 22.54], [4.0, 11.56, 24.33], [2.0, 12.71, 25.03], [4.0, 11.56, 26.84], [2.0, 12.71, 27.51], [2.0, 10.46, 29.3], [0.0, 11.63, 31.21], [2.0, 12.75, 31.7], [2.0, 15.03, 6.72], [4.0, 16.18, 7.07], [4.0, 13.87, 8.98], [2.0, 15.02, 10.76], [0.0, 16.18, 11.45], [2.0, 15.03, 13.26], [0.0, 16.18, 13.96], [0.0, 13.87, 15.75], [2.0, 15.03, 17.54], [0.0, 16.18, 18.24], [2.0, 15.03, 20.05], [0.0, 16.18, 20.75], [0.0, 13.87, 22.54], [2.0, 15.03, 24.33], [0.0, 16.18, 25.03], [2.0, 15.03, 26.84], [4.0, 16.18, 27.52], [4.0, 13.86, 29.26], [2.0, 14.97, 31.01], [4.0, 15.97, 31.61], [4.0, 18.49, 6.72], [2.0, 19.65, 7.07], [2.0, 17.34, 8.98], [4.0, 18.49, 10.76], [2.0, 19.65, 11.45], [4.0, 18.49, 13.26], [2.0, 19.65, 13.96], [2.0, 17.34, 15.75], [4.0, 18.49, 17.54], [2.0, 19.65, 18.24], [4.0, 18.49, 20.05], [2.0, 19.65, 20.75], [2.0, 17.34, 22.54], [4.0, 18.49, 24.33], [2.0, 19.65, 25.03], [4.0, 18.49, 26.84], [2.0, 19.65, 27.57], [2.0, 17.3, 29.33], [-0.0, 18.35, 31.33], [2.0, 19.58, 31.69], [2.03, 19.15, 44.38], [0.02, 17.06, 44.46], [0.02, 17.07, 42.45], [2.02, 17.07, 42.47], [0.02, 19.15, 42.48], [0.02, 17.07, 40.46], [2.02, 19.15, 40.31], [2.02, 17.04, 38.37], [0.02, 19.14, 38.43], [0.02, 17.05, 38.28], [2.02, 17.06, 36.21], [0.02, 19.14, 36.29], [2.02, 19.15, 36.34], [0.02, 17.16, 34.16], [2.02, 17.15, 34.14], [0.02, 19.19, 34.26], [2.03, 14.99, 44.38], [0.02, 12.9, 44.46], [0.02, 12.91, 42.45], [2.02, 12.91, 42.47], [0.02, 14.99, 42.48], [0.02, 12.91, 40.46], [2.02, 14.99, 40.31], [2.02, 12.93, 38.33], [0.02, 14.99, 38.33], [0.02, 12.92, 38.27], [2.02, 12.91, 36.17], [0.02, 14.99, 36.11], [2.02, 14.99, 36.25], [0.02, 12.84, 34.13], [2.02, 12.84, 34.05], [0.02, 14.98, 34.07], [2.03, 10.83, 44.38], [0.02, 8.74, 44.46], [0.02, 8.75, 42.45], [2.02, 8.75, 42.47], [0.02, 10.83, 42.48], [0.02, 8.75, 40.46], [2.02, 10.83, 40.31], [2.02, 8.75, 38.42], [0.02, 10.84, 38.41], [0.02, 8.75, 38.3], [2.02, 8.75, 36.27], [0.02, 10.84, 36.25], [2.02, 10.84, 36.33], [0.03, 8.72, 34.24], [2.03, 8.76, 34.23], [0.02, 10.79, 34.22], [2.03, 6.67, 44.38], [0.02, 4.58, 44.46], [0.02, 4.59, 42.45], [2.02, 4.59, 42.47], [0.02, 6.67, 42.48], [0.02, 4.59, 40.46], [2.02, 6.67, 40.31], [2.02, 4.58, 38.35], [0.02, 6.66, 38.39], [0.02, 4.58, 38.27], [2.02, 4.59, 36.2], [0.02, 6.67, 36.24], [2.02, 6.66, 36.32], [0.02, 4.63, 34.14], [2.02, 4.64, 34.1], [0.02, 6.68, 34.17], [2.03, 2.5, 44.38], [0.02, 0.42, 44.46], [0.02, 0.43, 42.45], [2.02, 0.42, 42.47], [0.02, 2.5, 42.48], [0.02, 0.42, 40.46], [2.02, 2.51, 40.31], [2.02, 0.44, 38.4], [0.02, 2.51, 38.33], [0.02, 0.44, 38.29], [2.02, 0.43, 36.26], [0.02, 2.51, 36.16], [2.02, 2.51, 36.27], [0.03, 0.4, 34.22], [2.03, 0.35, 34.21], [0.02, 2.5, 34.05]], "largest_force_eV_per_A": 0.057}, "run_times": ["structure search with the learned potential PET-MAD and D3 (200 atoms): 249 s on 16 vCPUs (AMD EPYC).", "r²SCAN+rVV10 potentials and edges of a bulk crystal in our DFT code (5 atoms): 6 s on 16 vCPUs (AMD EPYC).", "HSE06 band edges of a bulk crystal in our DFT code (5 atoms): 8 s on 16 vCPUs (AMD EPYC).", "r²SCAN+rVV10 relaxation of a slab in our DFT code, 2 runs (120 to 200 atoms): 332 to 879 s each on 16 vCPUs (Intel Xeon).", "r²SCAN+rVV10 single point of a slab in our DFT code (200 atoms): 452 s on 60 vCPUs (AMD EPYC).", "r²SCAN+rVV10 single point of a slab in our DFT code (120 atoms): 178 s on 16 vCPUs (Intel Xeon).", "r²SCAN+rVV10 relaxation of a slab in our DFT code, 3 runs (80 to 200 atoms): 527 to 20,160 s each on 16 vCPUs (Intel Xeon).", "r²SCAN+rVV10 single point of a slab in our DFT code, 2 runs (80 atoms): 302 to 611 s each on 16 vCPUs (Intel Xeon).", "r²SCAN+rVV10 single point of a slab in our DFT code (200 atoms): 1,674 s on 60 vCPUs (Intel Xeon)."]}